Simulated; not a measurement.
{"property": "local vibrational modes of a defect", "host": "wurtzite AlN", "formula": "AlN", "defect": "Li on a site of Al paired with an interstitial H", "symbol": "Li_Al–H_i", "charge": "-1", "space_group_of_the_host": "P6_3mc", "series": ["Local modes of an interstitial H paired with another defect, in wurtzite AlN", "Local modes of Li_Al–H_i in wurtzite AlN, by charge", "Local modes of Li_Al–H_i(-1) across hosts"], "method": "Every value is calculated by DFT, and not measured, in the plane-wave PAW program VASP 6.6.1, and is in the meta-GGA r²SCAN unless it's under another method's name. The cell has 72 sites, on the lattice of r²SCAN in our DFT code, with one mean-value k-point, a cutoff of 500 eV and the PAW files Al, H_GW, Li_sv_GW and N_GW_new. Its charge has a uniform background, and its forces no correction for that. Each run began with a rough one in PBEsol, from neutral atoms, whose mismatch in charge can set off a BRMIX warning there. The form and spin that it starts from were the lowest at this charge in HSE06, in a search of many sites, shapes and spins in our DFT code, on an earlier build, in which this charge is stable for some Fermi levels. That leaves out states whose carrier spreads into the host's bands. Such a search misses a lower form in about 4% of cases. r²SCAN relaxed that start, and moved each light atom (H#2 and Li#1) by ±0.02 Å along three axes. The other force constants began as the perfect supercell's in r²SCAN, with guessed springs for new bonds. Those that a local mode needs were then calculated, by further moves along it, until at least 95% of it lay along calculated moves. That analysis is by our own code. To compare methods, the screened hybrid HSE06 and the GGAs PBEsol and RPBE were each set to relax the defect in that cell, and to move it there along the highest of those modes, up to three (only the highest of a degenerate set), allowing for a small change in their shape. All keep that one lattice. Each method's own would change its values. A stretch's anharmonic levels solve Schrödinger's equation on r²SCAN's curve along that mode alone. That leaves out its coupling to bends, rotation and the neighbours' own motion, which matters most for H between two atoms or in a strong hydrogen bond. There is no dispersion term, spin–orbit coupling, temperature or zero-point expansion of the lattice.", "lab_check": "For modes of H, r²SCAN passed a check against 43 measured lines, mostly stretches, in Si, Ge, III–V and II–VI compounds and oxides. Taking the anharmonic fundamental where one is given, it was 3.3% off on average and 12% at worst, and its changes between defects in one host were 15% off, with the right sign in all 61 that were over 3%. Ten of those stretches have only a harmonic value, which was 5% too high on average. With the same anharmonic shifts, HSE06 was about 4% off (mostly too high), PBEsol 6% (mostly too low) and RPBE 3%. For modes of heavier atoms, r²SCAN passed a check against 45 measured lines in semiconductors, with none in an oxide. It found no mode for one. Its harmonic values of the rest were 2.0% off on average and 9% at worst, and its changes between defects in one host were 8% off, with the right sign in 269 of the 270 that were over 3%. HSE06 was about 2% off, and PBEsol and RPBE 3 to 4% too low. Over both H and heavier atoms, 45 isotope shifts were 4.6% off. Most of the measured lines were read in abstracts, reviews and tables, and no mode in a gap of the host's bands was among them.", "known_error": "In 95 defects in oxides, nitrides and other crystals with wide gaps, a cell of about twice this size changed local modes by 0.5% on average and 2.6% at most, but for one that relaxed otherwise. A 2×2×2 k-mesh changed those of about 120 defects by 0.2% on average and 3% at most. Harder PAW files at 950 eV changed 115 defects' modes by 0.5% on average and 7% at most. Moving every atom changed three defects' by at most 0.2%. A mode near a band's edge can count as local in one cell and not in another, and one can be missed if it's weakly localised, above all in a gap, or if it lies mostly on a displaced neighbour. Under 1,000 cm⁻¹ HSE06's values, which come from its forces, are now and then rough. ", "definitions": "A local mode here lies outside the perfect crystal's phonon bands (over 1% above their top, or in a gap and 2.5% clear of them), and has at least 30% of its kinetic energy on the light atoms and their neighbours. The defect's other atoms may have modes of their own, which are given apart, and only where they were calculated and lie over 2% above the bands. The point group is that of the atoms within about 3 Å of the defect, to 0.05 Å. Modes that it makes degenerate are given as one, at their mean, since the cell's shape and its k-points can split them, and can lower the point group too. Wavenumbers are harmonic unless they're called anharmonic, and are for each element's commonest isotope. Whether a mode shows in infrared absorption or Raman scattering isn't calculated. A light atom's force constants and own wavenumbers are with every other atom held, along its three principal axes, and aren't lines of a spectrum. Its quartiles are those of the wavenumbers among which its kinetic energy along that axis is shared once all atoms move. Inside the host's bands these are rough, since they rest mostly on the perfect crystal's force constants, and are no sharp lines. A small v is a vacancy.", "structure_in_r²SCAN": {"shape": "One Li lies 0.68 Å from a 4-fold site of Al, with 1 H at 1.75 Å, 4 N at 1.92 to 2.36 Å and 3 Al at 2.57 Å. One H lies between the sites, with 1 N at 1.01 Å. Those two atoms are 1.75 Å apart.", "point_group": "C3v", "atoms_Å": {"Li#1": "0.000 0.000 0.000", "H#2": "-0.004 0.009 1.751", "N#3": "0.001 0.005 2.763", "N#4": "-1.666 -0.958 0.041", "N#5": "1.669 -0.954 0.040", "N#6": "0.000 1.923 0.042", "N#7": "0.001 0.004 -2.357", "Al#8": "-1.587 -0.912 -1.799", "Al#9": "1.590 -0.910 -1.799", "Al#10": "-0.001 1.836 -1.797"}, "largest_force_left_eV/Å": 0.009}, "electrons_in_r²SCAN": {"net_spin_μB": 0, "least_gap_within_one_spin_at_the_k_point_eV": 5.37, "energies_of_other_net_spins_above_it_unrelaxed_eV": {"2 μB": 5.53}}, "top_of_the_host's_phonon_bands_in_r²SCAN": "898 cm⁻¹, from the force constants of a perfect cell of 160 sites. Those lack the long-range field of the longest longitudinal optical waves, which may lie higher, or in a gap. Without that field a gap among the optical bands can also close, and a mode in it then isn't listed.", "local_modes": [{"r²SCAN_wavenumber_cm⁻¹": 3578, "degeneracy": 1, "lies": "298% above the host's phonon bands", "motion": "It mainly stretches N#3–H#2.", "shares_of_its_kinetic_energy": {"H#2": 0.94, "N#3": 0.06}, "moves_for_a_longest_of_1": {"H#2": "0.00 0.00 -1.00", "N#3": "0.00 0.00 0.07"}, "changes_of_bonds_with_those_moves": {"H#2–N#3": 1.07, "Li#1–H#2": -1.01}, "direction_of_H#2's_move": "0° from the c axis", "isotopes_in_r²SCAN": [{"change": "D in place of H at H#2", "wavenumber_cm⁻¹": 2602, "shift_cm⁻¹": -975.1, "ratio_of_H's_to_D's": 1.375}, {"change": "¹⁵N in place of ¹⁴N at N#3", "wavenumber_cm⁻¹": 3571, "shift_cm⁻¹": -6.7}], "anharmonic_in_r²SCAN": {"fundamental_cm⁻¹": 3472, "change_from_the_harmonic_%": -2.9, "first_overtone_cm⁻¹": 6848, "fundamental_with_D_cm⁻¹": 2546, "ratio_of_H's_to_D's": 1.364, "change_in_N#3–H#2_in_Å_and_energy_in_eV": ["-0.255 2.602", "-0.127 0.472", "0.000 0.000", "0.127 0.282", "0.255 0.914", "0.382 1.717"], "notes": ["Of the terms that are left out, the neighbours' giving way to its mean pull would by itself lower it by roughly 1%."]}, "by_method_cm⁻¹": {"r²SCAN": 3578, "HSE06": 3621, "PBEsol": 3445, "RPBE": 3527}, "methods'_range_as_%_of_their_mean": 5.0}, {"r²SCAN_wavenumber_cm⁻¹": 600, "degeneracy": 1, "lies": "in the gap between the host's phonon bands, from 577 to 623 cm⁻¹", "motion": "It's mostly a motion of other atoms, with under a tenth of its kinetic energy on H#2 and Li#1.", "shares_of_its_kinetic_energy": {"N#7": 0.14, "N#5": 0.09, "N#6": 0.07, "N#4": 0.06, "Al#9": 0.03, "N#3": 0.03, "Al#10": 0.03, "Al#8": 0.02}, "moves_for_a_longest_of_1": {"Li#1": "0.04 -0.02 -0.08", "H#2": "0.00 0.20 -0.43", "N#3": "-0.04 0.01 -0.46", "N#4": "0.49 0.29 0.34", "N#5": "-0.58 0.33 0.42", "N#6": "-0.03 -0.63 0.37", "N#7": "-0.01 -0.01 -1.00", "Al#8": "-0.04 -0.03 -0.28", "Al#9": "0.03 -0.06 -0.33", "Al#10": "-0.02 0.09 -0.31"}, "changes_of_bonds_with_those_moves": {"Li#1–H#2": -0.35, "Li#1–N#4": -0.54, "Li#1–N#5": -0.7, "Li#1–N#6": -0.6, "Li#1–N#7": 0.92, "Li#1–Al#8": 0.19, "Li#1–Al#9": 0.18, "Li#1–Al#10": 0.24}, "by_method_cm⁻¹": {"r²SCAN": 600, "HSE06": 599, "PBEsol": 589, "RPBE": 596}, "methods'_range_as_%_of_their_mean": 2.0}], "light_atoms_in_r²SCAN": [{"atom": "H#2", "neighbours_Å": {"N#3": 1.012, "Li#1": 1.751}, "angle_between_them_°": 179, "nearest_N_O_or_F_that_it_faces": "N#6, at 2.57 Å from it and 3.33 Å from N#3, with an angle of 132° at the H", "principal_axes": [{"axis": "0.00 0.00 1.00", "force_constant_eV/Å²": 44.8, "own_wavenumber_cm⁻¹": 3477, "quartiles_cm⁻¹": [3580, 3580, 3580]}, {"axis": "0.96 -0.28 0.00", "force_constant_eV/Å²": 1.58, "own_wavenumber_cm⁻¹": 654, "quartiles_cm⁻¹": [540, 660, 760]}, {"axis": "0.28 0.96 0.00", "force_constant_eV/Å²": 1.56, "own_wavenumber_cm⁻¹": 649, "quartiles_cm⁻¹": [540, 660, 770]}], "harmonic_zero_point_energy_saved_by_D_meV": 84}, {"atom": "Li#1", "neighbours_Å": {"H#2": 1.751, "N#4": 1.923, "N#5": 1.923, "N#6": 1.924, "N#7": 2.357, "Al#8": 2.567, "Al#9": 2.568, "Al#10": 2.569}, "principal_axes": [{"axis": "-0.98 -0.22 0.00", "force_constant_eV/Å²": 8.87, "own_wavenumber_cm⁻¹": 586, "quartiles_cm⁻¹": [450, 620, 650]}, {"axis": "-0.22 0.98 0.00", "force_constant_eV/Å²": 8.66, "own_wavenumber_cm⁻¹": 579, "quartiles_cm⁻¹": [470, 610, 640]}, {"axis": "0.00 0.00 1.00", "force_constant_eV/Å²": 5.1, "own_wavenumber_cm⁻¹": 445, "quartiles_cm⁻¹": [330, 440, 470]}]}], "bonds_by_method_Å": {"H#2–N#3": {"r²SCAN": 1.012, "HSE06": 1.011, "PBEsol": 1.026, "RPBE": 1.017}, "H#2···N#6": {"r²SCAN": 2.567, "HSE06": 2.567, "PBEsol": 2.536, "RPBE": 2.534}, "Li#1–H#2": {"r²SCAN": 1.751, "HSE06": 1.757, "PBEsol": 1.753, "RPBE": 1.742}}, "host_crystal": {"primitive_cell_Å": ["3.1071 0.0000 0.0000", "-1.5536 2.6908 0.0000", "0.0000 0.0000 4.9789"], "supercell_matrices": {"72 sites": [[-3, -1, -1], [3, 1, -1], [0, -3, 1]]}}, "run_times": ["r²SCAN relaxation, force constants and local modes, in VASP, in the small cell (73 atoms): 3,526 s on 16 vCPUs (AMD EPYC).", "HSE06 relaxation and displacements, in VASP, in the small cell (73 atoms): 570 s on 16 vCPUs (Intel Xeon).", "PBEsol relaxation and displacements, in VASP, in the small cell (73 atoms): 124 s on 16 vCPUs (AMD EPYC).", "RPBE relaxation and displacements, in VASP, in the small cell (73 atoms): 132 s on 16 vCPUs (Intel Xeon).", "r²SCAN single point at another spin, in VASP, in the small cell (73 atoms): 154 s on 16 vCPUs (Intel Xeon)."]}